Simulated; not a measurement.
{"material": "I-42d AgAlTe₂(101) on P6₃/m Sr₃GaN₃(10-11)", "family": "junctions of semiconductors and insulators", "design": {"substrate": "Sr3GaN3", "film": "AgAlTe2", "fit": 1}, "method": "One abrupt interface between two stoichiometric slabs in vacuum, at 0 K, with the film strained to the substrate. Indices are on the axes of each space group's standard setting. Each crystal was relaxed beforehand in r²SCAN+rVV10 in VASP. The learned potential PET-MAD ranked its faces and endings, and with D3 chose the arrangement, and but for magnetic metals and some other magnets set the film's thinning and inner displacements and each slab's far face, which DFT holds as they are. r²SCAN+rVV10 in our DFT code (PAW, 480 eV, dipole correction) relaxed up to 6 Å on each side of the interface, and the same atoms of each slab alone, for up to three pairs of endings. The values are those of the pair with the highest work of separation less the cost of its two cuts, which is the potential's less what the bare slabs gain in DFT. Band edges are those of the unstrained bulk crystals in HSE06, plus any spin–orbit shift from r²SCAN in VASP, lined up by the atoms' potentials in each slab's middle, and followed to the interface along any field there.", "check_against_measurements": {"summary": "The valence offsets were compared with published measurements on 103 pairs, whatever face was measured, and the conduction offsets on 40, many of them derived from measured gaps. They were 0.91 and 0.93 eV off (root mean square). Half of the valence offsets were within 0.38 eV, but 19 missed by over 1 eV, and the worst by 3.9 eV. Sorted afterwards, those with a face that is said to be made neutral by a partly filled plane, or with a warning of a field, did no better than predicting no change, and those with a gap of over 6 eV were about 1.2 eV off. The work and the dipole are unchecked. About a fifth of the library was added after this comparison: most of its magnets, ordered alloys and semimetals, every crystal of over 24 atoms, and those with Pr, Nd or a noble gas.", "properties": {"valence offset": {"bar": "missed, with a mean error in a change of 0.92 eV, against a bar of 0.35 and 1.76 for predicting no change", "least_change_taken_as_resolved": "0.95 eV"}, "conduction offset": {"bar": "missed, with a mean error in a change of 0.70 eV, against a bar of 0.35 and 1.42 for predicting no change", "least_change_taken_as_resolved": "0.95 eV"}}}, "known_limit": "Our DFT code often warns that a k-mesh, which is shifted off Γ, lacks the crystal's symmetry. For 107 bulk crystals with that warning, the HSE06 gaps were within 0.1 eV of VASP's. Its effect on the slabs is untested.", "warnings": ["Nothing tests how far the two crystals would react in time, or whether this interface could be grown. Other faces, endings or oxygen contents can give very different values."], "caution": "Some of these results are doubtful; see the notes after them.", "substrate": {"formula": "Sr3GaN3", "space_group": "P6_3/m", "lattice_lengths_A": [7.549, 7.549, 5.401], "face": "(10-11)", "cells_in_the_ending": 1, "outer_planes_before_relaxing": "Sr, SrN at 0.5 Å, SrN at 1.4 Å, GaN at 1.6 Å (the cut goes through a plane of Sr₂, and leaves it partly filled, with Sr)", "on_the_relaxed_bare_face": "each element's outermost atom lies at a depth of 0.0 Å for Sr, 0.5 Å for N and 1.5 Å for Ga", "hse06_gap_eV": 1.42, "r2scan_rvv10_gap_without_spin_orbit_coupling_eV": 0.83, "spin_orbit_coupling_included": true, "bare_ionisation_energy_eV": 2.91, "bare_electron_affinity_eV": 1.49}, "film": {"formula": "AgAlTe2", "space_group": "I-42d", "lattice_lengths_A": [6.338, 6.338, 12.03], "face": "(101)", "cells_in_the_ending": 1, "outer_planes_before_relaxing": "Te, Al at 0.6 Å, Te at 1.3 Å, Al at 2.0 Å", "on_the_relaxed_bare_face": "each element's outermost atom lies at a depth of 0.0 Å for Te, 1.3 Å for Al and 3.3 Å for Ag", "note": "The lattice lengths are the unstrained crystal's, and the bare levels the strained film's.", "hse06_gap_eV": 1.96, "r2scan_rvv10_gap_without_spin_orbit_coupling_eV": 1.71, "spin_orbit_coupling_included": true, "bare_ionisation_energy_eV": 5.54, "bare_electron_affinity_eV": 3.58}, "fit": "3 cells of AgAlTe₂(101) on 2 of Sr₃GaN₃(10-11), with [11-1] along [1-210], in 128.0 Å² and 264 atoms; the film is strained by +1.5% and −2.4% in the plane and +0.8% along its normal", "values": {"valence_offset_eV": -0.03, "conduction_offset_eV": 0.51, "work_of_separation_J_per_m2": 1.2, "shortest_distance_across_A": 1.76, "interface_dipole_eV": 2.6, "alignment": "between types I and II, as the two valence edges are nearly level"}, "standard_errors": {}, "definitions": {"valence_offset_eV": "The film's valence edge less the substrate's.", "conduction_offset_eV": "The film's conduction edge less the substrate's.", "work_of_separation_J_per_m2": "The energy to part the interface into two relaxed slabs, with the film still strained.", "shortest_distance_across_A": "The shortest distance between an atom of the substrate and one of the film.", "interface_dipole_eV": "How far joining raises the film's levels against the substrate's, from where a common vacuum level puts them."}, "search": ["the learned potential PET-MAD, with D3's dispersion, relaxed 64 placings of 2 pairs of endings, and has a work of separation of 1.27 J/m² for this one", "Sr₃GaN₃ ends, before relaxing and in one cell of its face, in Sr, SrN at 0.5 Å, SrN at 1.4 Å, GaN at 1.6 Å (the cut goes through a plane of Sr₂, and leaves it partly filled, with Sr)", "AgAlTe₂ ends, before relaxing and in one cell of its face, in Te, Al at 0.6 Å, Te at 1.3 Å, Al at 2.0 Å"], "other_endings": ["in the same DFT with AgAlTe₂ ending in Ag, Te at 0.7 Å, Ag at 1.4 Å, Te at 2.2 Å, which ranks 0.19 J/m² behind: valence offset −0.14 eV, conduction offset +0.41 eV, dipole +2.38 eV and work of separation 1.00 J/m², with a bare ionisation energy of 5.42 eV for AgAlTe₂ and Ag–N nearest across (its joined cell's furthest atom, of Ag, moved 2.55 Å; less sure, for a rearranged joined cell and a rearranged bare slab)"], "bonding": "shortest distance across 1.76 Å (Al–N, the film's atom first); contacts within 1.17 times their covalent radii and 0.7 Å of both atoms' shortest: Al–N 1.6 per nm² at 1.76–1.79 Å, Te–Sr 7.8 per nm² at 3.11–3.86 Å", "structure": {"cell_A": [[7.549, 0.0, 0.0], [0.0, 16.96, 0.0], [0.0, 0.0, 60.48]], "symbols": "Sr N Sr N Sr Ga N N Ga Sr N Sr N Sr Sr N Sr N Sr Ga N N Ga Sr N Sr N Sr Sr N Sr N Sr Ga N N Ga Sr N Sr N Sr Sr N Sr N Sr Ga N N Ga Sr N Sr N Sr Sr N Sr N Sr Ga N N Ga Sr N Sr N Sr Sr N Sr N Sr Ga N N Ga Sr N Sr N Sr Sr N Sr N Sr Ga N N Ga Sr N Sr N Sr Sr N Sr N Sr Ga N N Ga Sr N Sr N Sr Sr N Sr N Sr Ga N N Ga Sr N Sr N Sr Sr N Sr N Sr Ga N N Ga Sr N Sr N Sr Sr N Sr N Sr Ga N N Ga Sr N Sr N Sr Sr N Sr N Sr Ga N N Ga Sr N Sr N Sr Ag Te Ag Te Al Te Al Te Ag Te Ag Te Al Te Al Te Ag Te Ag Te Al Te Al Te Ag Te Ag Te Al Te Al Te Ag Te Ag Te Al Te Al Te Ag Te Ag Te Al Te Al Te Ag Te Ag Te Al Te Al Te Ag Te Ag Te Al Te Al Te Ag Te Ag Te Al Te Al Te Ag Te Ag Te Al Te Al Te Ag Te Ag Te Al Te Al Te Ag Te Ag Te Al Te Al Te", "substrate_atoms": 168, "positions_from_the_learned_potential_A": [[6.05, 6.06, 6.81], [0.78, 6.59, 7.34], [4.75, 2.35, 7.37], [2.8, 3.25, 8.25], [2.97, 7.62, 8.19], [7.53, 7.95, 8.31], [5.62, 7.91, 8.39], [5.73, 4.35, 8.66], [3.85, 4.56, 9.0], [0.86, 4.58, 8.9], [4.91, 0.68, 9.22], [2.27, 1.47, 9.89], [3.06, 5.91, 10.07], [5.48, 6.46, 10.56], [5.91, 2.54, 10.78], [0.78, 3.13, 11.3], [1.38, 7.5, 11.39], [6.45, 8.34, 12.08], [2.98, 4.34, 12.28], [0.0, 4.46, 12.38], [5.65, 4.59, 12.49], [5.68, 0.93, 12.97], [3.77, 1.06, 13.08], [0.8, 1.18, 13.18], [1.1, 5.66, 13.38], [6.2, 6.51, 14.08], [2.97, 2.4, 14.18], [5.4, 2.99, 14.67], [2.15, 7.57, 14.96], [4.58, 8.16, 15.44], [1.35, 4.05, 15.55], [6.45, 4.9, 16.25], [2.98, 0.9, 16.45], [0.0, 1.02, 16.55], [5.65, 1.15, 16.66], [1.9, 5.97, 17.13], [7.55, 6.1, 17.24], [4.57, 6.22, 17.34], [1.1, 2.22, 17.54], [6.2, 3.07, 18.24], [6.74, 7.44, 18.35], [1.63, 8.03, 18.83], [2.15, 4.13, 19.12], [4.58, 4.72, 19.61], [1.35, 0.61, 19.71], [6.45, 1.46, 20.41], [6.75, 5.94, 20.61], [3.77, 6.06, 20.71], [1.87, 6.19, 20.82], [1.9, 2.53, 21.3], [7.55, 2.66, 21.41], [4.57, 2.78, 21.51], [4.87, 7.26, 21.71], [2.42, 8.11, 22.41], [6.74, 4.0, 22.51], [1.63, 4.59, 23.0], [2.15, 0.69, 23.28], [4.58, 1.28, 23.77], [5.12, 5.65, 23.88], [2.68, 6.5, 24.57], [6.75, 2.5, 24.77], [3.77, 2.62, 24.88], [1.87, 2.75, 24.98], [5.68, 7.57, 25.46], [3.77, 7.7, 25.57], [0.8, 7.82, 25.67], [4.86, 3.81, 25.85], [2.39, 4.64, 26.59], [6.77, 0.55, 26.67], [1.62, 1.11, 27.24], [5.86, 5.67, 27.34], [0.74, 6.17, 27.92], [5.26, 2.16, 28.06], [2.57, 3.03, 28.86], [2.87, 7.59, 29.04], [7.44, 7.6, 28.86], [5.56, 7.78, 29.15], [5.67, 4.26, 29.47], [3.82, 4.13, 29.72], [0.71, 4.47, 29.84], [4.73, 0.41, 29.69], [2.75, 1.22, 30.75], [3.03, 5.5, 30.78], [5.47, 6.17, 31.05], [2.28, 14.53, 6.81], [4.55, 15.07, 7.34], [0.98, 10.83, 7.37], [6.57, 11.73, 8.25], [6.74, 16.1, 8.19], [3.76, 16.43, 8.31], [1.85, 16.39, 8.39], [1.95, 12.82, 8.66], [0.08, 13.04, 9.0], [4.64, 13.06, 8.9], [1.13, 9.16, 9.22], [6.04, 9.95, 9.89], [6.84, 14.39, 10.07], [1.7, 14.93, 10.56], [2.14, 11.02, 10.78], [4.55, 11.61, 11.3], [5.15, 15.98, 11.39], [2.68, 16.82, 12.08], [6.75, 12.82, 12.28], [3.77, 12.94, 12.38], [1.87, 13.07, 12.49], [1.9, 9.41, 12.97], [7.55, 9.54, 13.08], [4.57, 9.66, 13.18], [4.87, 14.14, 13.38], [2.42, 14.99, 14.08], [6.74, 10.88, 14.18], [1.63, 11.47, 14.67], [5.92, 16.05, 14.96], [0.8, 16.64, 15.44], [5.12, 12.53, 15.55], [2.68, 13.38, 16.25], [6.75, 9.38, 16.45], [3.77, 9.5, 16.55], [1.87, 9.63, 16.66], [5.68, 14.45, 17.13], [3.77, 14.58, 17.24], [0.8, 14.7, 17.34], [4.87, 10.7, 17.54], [2.42, 11.55, 18.24], [2.97, 15.92, 18.35], [5.4, 16.51, 18.83], [5.92, 12.61, 19.12], [0.8, 13.2, 19.61], [5.12, 9.09, 19.71], [2.68, 9.94, 20.41], [2.98, 14.42, 20.61], [0.0, 14.54, 20.71], [5.65, 14.67, 20.82], [5.68, 11.01, 21.3], [3.77, 11.14, 21.41], [0.8, 11.26, 21.51], [1.1, 15.74, 21.71], [6.2, 16.59, 22.41], [2.97, 12.48, 22.51], [5.4, 13.07, 23.0], [5.92, 9.17, 23.28], [0.8, 9.76, 23.77], [1.35, 14.13, 23.88], [6.45, 14.97, 24.57], [2.98, 10.98, 24.77], [0.0, 11.1, 24.88], [5.65, 11.23, 24.98], [1.9, 16.05, 25.46], [7.55, 16.18, 25.57], [4.57, 16.3, 25.67], [1.09, 12.32, 25.82], [6.18, 13.15, 26.55], [2.98, 9.03, 26.65], [5.41, 9.61, 27.18], [2.05, 14.22, 27.37], [4.51, 14.71, 27.9], [1.45, 10.72, 27.99], [6.34, 11.52, 28.73], [6.69, 16.0, 29.28], [3.68, 16.06, 28.95], [1.81, 16.23, 29.29], [1.79, 12.8, 29.43], [7.52, 12.6, 29.71], [4.42, 12.89, 29.62], [0.93, 8.95, 29.52], [6.5, 9.73, 30.66], [6.74, 13.76, 31.01], [1.63, 14.5, 31.28], [0.05, 15.25, 52.85], [5.42, 14.06, 53.67], [4.91, 16.3, 52.22], [7.13, 10.82, 51.72], [5.72, 13.05, 51.3], [5.77, 1.24, 50.47], [1.88, 14.7, 49.78], [6.95, 14.12, 49.21], [5.62, 16.4, 48.38], [0.5, 10.1, 47.66], [6.82, 12.49, 46.95], [6.74, 0.64, 46.14], [3.02, 14.2, 45.55], [0.53, 13.77, 44.83], [6.74, 15.91, 44.13], [4.25, 15.35, 43.54], [0.37, 11.97, 42.73], [5.32, 11.33, 42.01], [4.09, 13.71, 41.3], [1.49, 13.18, 40.49], [0.28, 15.43, 39.89], [5.35, 15.0, 39.18], [4.0, 0.18, 38.48], [6.55, 10.92, 37.88], [5.27, 13.23, 37.04], [5.21, 1.39, 36.49], [1.5, 14.86, 35.65], [6.41, 14.53, 34.89], [5.25, 16.79, 34.35], [0.08, 10.93, 33.57], [6.32, 13.13, 32.65], [6.61, 0.86, 32.38], [2.57, 3.95, 52.85], [0.39, 2.75, 53.67], [7.43, 4.99, 52.22], [2.1, 16.47, 51.72], [0.69, 1.75, 51.3], [0.73, 6.9, 50.47], [4.4, 3.4, 49.78], [1.92, 2.81, 49.21], [0.58, 5.09, 48.38], [3.02, 15.75, 47.66], [1.79, 1.18, 46.95], [1.71, 6.3, 46.14], [5.53, 2.89, 45.55], [3.05, 2.46, 44.83], [1.7, 4.61, 44.13], [6.76, 4.04, 43.54], [2.88, 0.67, 42.73], [0.28, 0.02, 42.01], [6.61, 2.41, 41.3], [4.01, 1.87, 40.49], [2.8, 4.12, 39.89], [0.32, 3.69, 39.18], [6.52, 5.83, 38.48], [1.52, 16.57, 37.88], [0.45, 2.04, 36.85], [0.07, 7.12, 36.53], [3.35, 3.36, 35.96], [1.35, 3.77, 34.1], [7.13, 5.77, 34.39], [2.73, 16.5, 33.7], [0.74, 1.19, 34.41], [0.62, 7.25, 32.54], [5.09, 9.6, 52.85], [2.91, 8.4, 53.67], [2.4, 10.64, 52.22], [4.61, 5.16, 51.72], [3.21, 7.4, 51.3], [3.25, 12.55, 50.47], [6.92, 9.05, 49.78], [4.43, 8.47, 49.21], [3.1, 10.75, 48.38], [5.53, 4.44, 47.66], [4.31, 6.83, 46.95], [4.22, 11.95, 46.14], [0.5, 8.55, 45.55], [5.57, 8.12, 44.83], [4.22, 10.26, 44.13], [1.73, 9.69, 43.54], [5.4, 6.32, 42.73], [2.8, 5.67, 42.01], [1.57, 8.06, 41.3], [6.52, 7.52, 40.49], [5.32, 9.77, 39.89], [2.83, 9.34, 39.18], [1.49, 11.49, 38.48], [4.03, 5.27, 37.88], [2.85, 7.66, 36.92], [2.68, 12.5, 36.41], [6.16, 9.44, 35.5], [3.77, 8.53, 34.48], [2.58, 10.81, 34.38], [4.88, 4.63, 33.85], [2.68, 5.58, 32.52], [3.86, 12.19, 32.59]], "relaxed_positions_A": [[6.05, 6.06, 6.81], [0.78, 6.59, 7.34], [4.75, 2.35, 7.37], [2.8, 3.25, 8.25], [2.97, 7.62, 8.19], [7.53, 7.95, 8.31], [5.62, 7.91, 8.39], [5.73, 4.35, 8.66], [3.85, 4.56, 9.0], [0.86, 4.58, 8.9], [4.91, 0.68, 9.22], [2.27, 1.47, 9.89], [3.06, 5.91, 10.07], [5.48, 6.46, 10.56], [5.91, 2.54, 10.78], [0.78, 3.13, 11.3], [1.38, 7.5, 11.39], [6.45, 8.34, 12.08], [2.98, 4.34, 12.28], [0.0, 4.46, 12.38], [5.65, 4.59, 12.49], [5.68, 0.93, 12.97], [3.77, 1.06, 13.08], [0.8, 1.18, 13.18], [1.1, 5.66, 13.38], [6.2, 6.51, 14.08], [2.97, 2.4, 14.18], [5.4, 2.99, 14.67], [2.15, 7.57, 14.96], [4.58, 8.16, 15.44], [1.35, 4.05, 15.55], [6.45, 4.9, 16.25], [2.98, 0.9, 16.45], [0.0, 1.02, 16.55], [5.65, 1.15, 16.66], [1.9, 5.97, 17.13], [7.55, 6.1, 17.24], [4.57, 6.22, 17.34], [1.1, 2.22, 17.54], [6.2, 3.07, 18.24], [6.74, 7.44, 18.35], [1.63, 8.03, 18.83], [2.15, 4.13, 19.12], [4.58, 4.72, 19.61], [1.35, 0.61, 19.71], [6.45, 1.46, 20.41], [6.75, 5.94, 20.61], [3.77, 6.06, 20.71], [1.87, 6.19, 20.82], [1.9, 2.53, 21.3], [7.55, 2.66, 21.41], [4.57, 2.78, 21.51], [4.87, 7.26, 21.71], [2.42, 8.11, 22.41], [6.74, 4.0, 22.51], [1.63, 4.59, 23.0], [2.15, 0.69, 23.28], [4.58, 1.28, 23.77], [5.12, 5.65, 23.88], [2.68, 6.5, 24.57], [6.75, 2.5, 24.77], [3.77, 2.62, 24.88], [1.87, 2.75, 24.98], [5.68, 7.57, 25.46], [3.77, 7.7, 25.57], [0.8, 7.82, 25.67], [4.87, 3.8, 25.87], [2.42, 4.66, 26.57], [6.77, 0.53, 26.7], [1.63, 1.12, 27.22], [5.87, 5.7, 27.34], [0.76, 6.18, 27.91], [5.26, 2.19, 28.07], [2.59, 3.03, 28.88], [2.9, 7.61, 28.99], [7.47, 7.61, 28.86], [5.59, 7.77, 29.14], [5.65, 4.28, 29.47], [3.81, 4.16, 29.72], [0.72, 4.51, 29.83], [4.79, 0.43, 29.76], [2.75, 1.25, 30.74], [3.01, 5.53, 30.8], [5.47, 6.18, 31.02], [2.28, 14.53, 6.81], [4.55, 15.07, 7.34], [0.98, 10.83, 7.37], [6.57, 11.73, 8.25], [6.74, 16.1, 8.19], [3.76, 16.43, 8.31], [1.85, 16.39, 8.39], [1.95, 12.82, 8.66], [0.08, 13.04, 9.0], [4.64, 13.06, 8.9], [1.13, 9.16, 9.22], [6.04, 9.95, 9.89], [6.84, 14.39, 10.07], [1.7, 14.93, 10.56], [2.14, 11.02, 10.78], [4.55, 11.61, 11.3], [5.15, 15.98, 11.39], [2.68, 16.82, 12.08], [6.75, 12.82, 12.28], [3.77, 12.94, 12.38], [1.87, 13.07, 12.49], [1.9, 9.41, 12.97], [7.55, 9.54, 13.08], [4.57, 9.66, 13.18], [4.87, 14.14, 13.38], [2.42, 14.99, 14.08], [6.74, 10.88, 14.18], [1.63, 11.47, 14.67], [5.92, 16.05, 14.96], [0.8, 16.64, 15.44], [5.12, 12.53, 15.55], [2.68, 13.38, 16.25], [6.75, 9.38, 16.45], [3.77, 9.5, 16.55], [1.87, 9.63, 16.66], [5.68, 14.45, 17.13], [3.77, 14.58, 17.24], [0.8, 14.7, 17.34], [4.87, 10.7, 17.54], [2.42, 11.55, 18.24], [2.97, 15.92, 18.35], [5.4, 16.51, 18.83], [5.92, 12.61, 19.12], [0.8, 13.2, 19.61], [5.12, 9.09, 19.71], [2.68, 9.94, 20.41], [2.98, 14.42, 20.61], [0.0, 14.54, 20.71], [5.65, 14.67, 20.82], [5.68, 11.01, 21.3], [3.77, 11.14, 21.41], [0.8, 11.26, 21.51], [1.1, 15.74, 21.71], [6.2, 16.59, 22.41], [2.97, 12.48, 22.51], [5.4, 13.07, 23.0], [5.92, 9.17, 23.28], [0.8, 9.76, 23.77], [1.35, 14.13, 23.88], [6.45, 14.97, 24.57], [2.98, 10.98, 24.77], [0.0, 11.1, 24.88], [5.65, 11.23, 24.98], [1.9, 16.05, 25.46], [7.55, 16.18, 25.57], [4.57, 16.3, 25.67], [1.09, 12.33, 25.82], [6.21, 13.15, 26.54], [2.98, 9.04, 26.65], [5.42, 9.61, 27.17], [2.08, 14.24, 27.36], [4.54, 14.74, 27.92], [1.44, 10.74, 27.99], [6.35, 11.52, 28.73], [6.71, 15.99, 29.15], [3.71, 16.06, 29.0], [1.85, 16.27, 29.29], [1.79, 12.83, 29.41], [7.51, 12.62, 29.7], [4.43, 12.88, 29.64], [0.97, 8.95, 29.54], [6.54, 9.74, 30.65], [6.74, 13.78, 31.02], [1.61, 14.51, 31.25], [0.0, 15.33, 52.93], [5.37, 14.13, 53.75], [4.86, 16.37, 52.3], [7.07, 10.89, 51.8], [5.67, 13.13, 51.38], [5.71, 1.32, 50.55], [1.83, 14.78, 49.86], [6.9, 14.19, 49.29], [5.56, 16.47, 48.46], [0.45, 10.17, 47.74], [6.77, 12.56, 47.03], [6.69, 0.72, 46.22], [2.96, 14.27, 45.63], [0.48, 13.84, 44.92], [6.68, 15.99, 44.22], [4.19, 15.42, 43.62], [0.31, 12.05, 42.81], [5.26, 11.4, 42.09], [4.04, 13.79, 41.38], [1.44, 13.25, 40.57], [0.23, 15.5, 39.97], [5.3, 15.07, 39.26], [3.95, 0.26, 38.56], [6.49, 11.0, 37.97], [5.22, 13.3, 37.11], [5.23, 1.36, 36.53], [1.41, 14.89, 35.75], [6.35, 14.55, 34.91], [5.21, 16.8, 34.38], [0.03, 10.93, 33.62], [6.31, 13.14, 32.64], [6.38, 0.79, 32.24], [2.52, 4.02, 52.93], [0.34, 2.82, 53.75], [7.38, 5.06, 52.3], [2.04, 16.55, 51.8], [0.64, 1.82, 51.38], [0.68, 6.97, 50.55], [4.35, 3.47, 49.86], [1.86, 2.89, 49.29], [0.53, 5.17, 48.46], [2.96, 15.83, 47.74], [1.74, 1.25, 47.03], [1.65, 6.37, 46.22], [5.48, 2.97, 45.63], [3.0, 2.54, 44.92], [1.65, 4.68, 44.22], [6.71, 4.12, 43.62], [2.83, 0.74, 42.81], [0.23, 0.09, 42.09], [6.55, 2.48, 41.38], [3.95, 1.94, 40.57], [2.75, 4.2, 39.97], [0.26, 3.77, 39.26], [6.46, 5.91, 38.56], [1.46, 16.65, 37.97], [0.45, 2.1, 36.94], [0.0, 7.17, 36.6], [3.44, 3.38, 36.15], [1.15, 3.6, 34.63], [6.96, 5.68, 34.59], [2.65, 16.5, 33.77], [0.57, 1.12, 34.16], [0.52, 7.07, 32.71], [5.03, 9.67, 52.93], [2.85, 8.48, 53.75], [2.34, 10.72, 52.3], [4.56, 5.24, 51.8], [3.15, 7.47, 51.38], [3.2, 12.63, 50.55], [6.86, 9.13, 49.86], [4.38, 8.54, 49.29], [3.05, 10.82, 48.46], [5.48, 4.52, 47.74], [4.25, 6.91, 47.03], [4.17, 12.02, 46.22], [0.45, 8.62, 45.63], [5.51, 8.19, 44.92], [4.17, 10.33, 44.22], [1.68, 9.77, 43.62], [5.35, 6.4, 42.81], [2.75, 5.75, 42.09], [1.52, 8.14, 41.38], [6.47, 7.6, 40.57], [5.26, 9.85, 39.97], [2.78, 9.42, 39.26], [1.43, 11.56, 38.56], [3.98, 5.34, 37.97], [2.83, 7.75, 36.96], [2.63, 12.54, 36.47], [6.12, 9.48, 35.57], [3.74, 8.56, 34.5], [2.54, 10.86, 34.4], [4.74, 4.55, 33.85], [2.73, 5.76, 32.53], [3.83, 12.24, 32.62]], "largest_force_eV_per_A": 0.04}, "notes_on_the_results": {"warnings": ["Sr₃GaN₃'s bare levels, and so the dipole, are those of its partly filled plane, and may be far from a real surface's. So may the line-up, where the crystals hardly bond.", "The joined cell has rearranged, moving an atom of Al in AgAlTe₂ by 1.7 Å, and another search could end elsewhere."]}, "run_times": ["structure search with the learned potential PET-MAD and D3 (264 atoms): 660 s on 16 vCPUs (AMD EPYC).", "r²SCAN+rVV10 potentials and edges of a bulk crystal in our DFT code, 2 runs (8 to 14 atoms): 5 to 10 s each on 16 vCPUs (AMD EPYC).", "HSE06 band edges of a bulk crystal in our DFT code, 2 runs (8 to 14 atoms): 17 to 19 s each on 16 vCPUs (AMD EPYC).", "r²SCAN+rVV10 relaxation of a slab in our DFT code, 5 runs (96 to 264 atoms): 140 to 4,922 s each on 16 vCPUs (AMD EPYC, Intel Xeon).", "r²SCAN+rVV10 single point of a slab in our DFT code, 2 runs (264 atoms): 641 to 1,071 s each on 60 vCPUs (Intel Xeon).", "r²SCAN+rVV10 single point of a slab in our DFT code, 3 runs (96 to 168 atoms): 140 to 297 s each on 16 vCPUs (AMD EPYC)."]}